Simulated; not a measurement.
{"title": "Nb dissolved in TiC", "series": ["Guests in TiC, between the sites", "Guests in TiC, on the Ti site", "Nb in conducting carbides, between the sites", "Nb in conducting carbides, on a metal's site"], "method": "Plane-wave PAW DFT in our DFT code, in a neutral periodic cell of the ideal crystal, of fixed size, at 0 K, with no zero-point energy or spin–orbit coupling. The learned potential PET-OMat-S 1.0 proposed starting structures, and gives none of the values. r²SCAN relaxed them with quicker settings: a 2×2×2 k-mesh, a smearing of 0.2 eV, coarser grids, larger cores for a host's late metals, and plane waves that fade out around 390 eV. r²SCAN's energies are single points at those structures, on a 6×6×6 mesh (interpolated from a coarser one) with that cutoff at 390 eV and a search for lower electronic and magnetic states, and are extrapolated from a smearing of 0.1 eV to none. PBEsol, RPBE and optB86b-vdW gave single points on the coarse mesh, with spin only where r²SCAN has moments and with those structures stretched to each one's own lattice, and take r²SCAN's correction for the mesh.", "definitions": "A solution energy is that of putting one guest atom in the crystal, and is positive where that costs energy. The guest comes from body-centred cubic Nb. A removed host atom goes to a reservoir at either of two limits. Each is where the host meets that pure element (hexagonal close-packed Ti; diamond) or, if that comes first, where the other element's vacancies cost nothing. Each method has its own limits, which are named as in r²SCAN. These are outer bounds, which ignore antisites, the host's other compounds and any that the guest would form. A relaxation volume is by how much the defect would swell a free crystal, from the cell's pressure. The strain energy is roughly what that swelling would take off the solution energy, and hasn't been taken off. A route's highest saddle includes the making of any vacancy, and so is its activation energy in equilibrium, along its easiest direction. Routes and sites that aren't listed aren't compared, and may be lower.", "known_errors": "These solution energies haven't been checked against measurements. Interstitials' barriers in compounds haven't been checked against measurements. In tests, a final mesh 1.6 times as dense moved 9 solution energies by 0.03 eV on average (0.9% of their size, and 0.06 eV at most). Cells of twice the size moved 15 solution energies by 0.05 eV on average (1.4% of their size, and 0.19 eV at most). VASP in our DFT code's place moved 9 solution energies by 0.01 eV on average (0.3% of their size, and 0.03 eV at most).", "host": {"name": "TiC", "structure": "rock salt", "space_group": "Fm-3m (225)", "r²SCAN lattice constants, Å": [4.328, 4.328, 4.328], "r²SCAN bulk modulus, GPa": 263, "supercell": "128 sites, at least 12.24 Å from their images", "formation energy, eV per atom": {"r²SCAN": -1.04, "PBEsol": -0.93, "RPBE": -0.88, "optB86b-vdW": -0.97}, "r²SCAN mean Bader charges, e": {"Ti": 1.79, "C": -1.79}, "r²SCAN chemical potentials, in eV from the pure elements'": {"Ti-rich (where C vacancies cost nothing)": {"Ti": -1.29, "C": -0.8}, "C-rich": {"Ti": -2.09, "C": 0.0}}}, "sites": {"on the Ti site": {"solution energy, eV": {"against pure Ti": {"r²SCAN": 0.28, "PBEsol": 0.22, "RPBE": 0.16, "optB86b-vdW": 0.26}, "Ti-rich (where C vacancies cost nothing)": {"r²SCAN": -1.01, "PBEsol": -0.97, "RPBE": -1.11, "optB86b-vdW": -0.81}, "C-rich": {"r²SCAN": -1.81, "PBEsol": -1.64, "RPBE": -1.61, "optB86b-vdW": -1.67}}, "agreement": "r²SCAN, PBEsol, RPBE and optB86b-vdW put its value against pure Ti from 0.16 to 0.28 eV, a spread of 43% of r²SCAN's value.", "in r²SCAN": {"guest's nearest atoms' distances, Å": {"C": [2.18, 2.18, 2.18, 2.19, 2.19, 2.19]}, "guest's Bader charge, e": 1.94, "guest's Bader volume, Å³": 10.3, "guest's moment, μB": 0.0, "relaxation volume, Å³": 2.4, "those distances in the perfect crystal, Å": {"C": [2.16, 2.16, 2.16, 2.16, 2.16, 2.16]}, "guest's distance from the site, Å": 0.0, "largest move of a host atom, Å": 0.02, "strain energy of the fixed cell, eV": 0.0, "atoms around the guest (x y z from it, Å)": "C -2.18 0.00 0.00; C 0.00 -2.18 0.00; C 0.00 0.00 2.18; C 0.00 0.00 -2.19; C 2.19 0.00 0.00; C 0.00 2.19 0.00; Ti -2.18 -2.17 0.00; Ti -2.18 0.00 2.17; Ti 0.00 -2.17 2.18; Ti 2.18 0.00 2.17; Ti 0.00 -2.18 -2.18; Ti 2.18 0.00 -2.18; Ti -2.18 0.00 -2.18; Ti 2.18 -2.17 0.00; Ti 0.00 2.18 2.17; Ti 0.00 2.18 -2.18; Ti -2.17 2.18 0.00; Ti 2.18 2.18 0.00"}}, "added, as an interstitial": {"solution energy, eV": {"r²SCAN": 7.86, "PBEsol": 8.09, "RPBE": 7.65, "optB86b-vdW": 7.93}, "agreement": "r²SCAN, PBEsol, RPBE and optB86b-vdW put it from 7.65 to 8.09 eV, a spread of 6% of r²SCAN's value.", "in r²SCAN": {"form": "The guest is on a site of Ti, 0.03 Å from its centre. An atom of Ti (3.6 Å from the guest) lies off the sites, 1.93 Å from an atom of C.", "guest's nearest atoms' distances, Å": {"C": [2.15, 2.18, 2.18, 2.19, 2.21, 2.22]}, "guest's Bader charge, e": 1.96, "guest's Bader volume, Å³": 10.4, "guest's moment, μB": 0.0, "relaxation volume, Å³": 25.2, "atoms around the guest (x y z from it, Å)": "C 0.00 -2.15 0.01; C 0.00 0.02 -2.18; C 2.18 0.02 0.00; C 0.04 2.18 -0.04; C -2.21 -0.03 -0.01; C 0.02 -0.02 2.22; Ti 0.00 -2.15 -2.17; Ti 2.17 -2.15 0.00; Ti 2.17 0.03 -2.17; Ti -2.18 -2.17 0.01; Ti -0.01 -2.17 2.18; Ti -2.19 0.00 2.19; Ti 0.01 2.19 -2.20; Ti 2.21 -0.02 2.19; Ti -2.19 -0.02 -2.21; Ti 2.21 2.20 0.00; Ti -2.42 1.97 -0.24; Ti 0.24 1.98 2.42", "strain energy of the fixed cell, eV": 0.4}}}, "compared": {"Ti-rich (where C vacancies cost nothing)": {"lowest of these sites": {"r²SCAN": "Ti site", "PBEsol": "Ti site", "RPBE": "Ti site", "optB86b-vdW": "Ti site"}, "each route's highest saddle over the guest on its lowest site, eV": {"as an interstitial": {"r²SCAN": 11.77, "PBEsol": 11.83, "RPBE": 11.33, "optB86b-vdW": 11.47}}}, "C-rich": {"lowest of these sites": {"r²SCAN": "Ti site", "PBEsol": "Ti site", "RPBE": "Ti site", "optB86b-vdW": "Ti site"}, "each route's highest saddle over the guest on its lowest site, eV": {"as an interstitial": {"r²SCAN": 12.57, "PBEsol": 12.5, "RPBE": 11.83, "optB86b-vdW": 12.33}}}}, "run_times": ["r²SCAN relaxation of the perfect supercell, in our DFT code (128 atoms): 61 s on 16 vCPUs (AMD EPYC).", "r²SCAN single points at the full cutoff, on the fine mesh with a search for lower electronic states, and on the coarse mesh, in our DFT code (128 atoms): 355 s on 32 vCPUs (AMD EPYC).", "single points in PBEsol, RPBE, optB86b-vdW, in our DFT code (128 atoms): 114 s on 8 vCPUs (AMD EPYC).", "relaxations of a reference crystal or molecule in each functional, in our DFT code, 8 runs (1 to 8 atoms): 4 to 12 s each on 8 vCPUs (AMD EPYC).", "a search for single sites' forms with the learned potential PET-OMat-S 1.0, which only proposes structures (128 atoms): 69 s on 4 vCPUs (AMD EPYC).", "r²SCAN relaxations of one site, in our DFT code (128 atoms): 163 s on 8 vCPUs (AMD EPYC 9755).", "r²SCAN single points at the full cutoff, on the fine mesh with a search for lower electronic states, and on the coarse mesh, in our DFT code, 6 runs (128 to 129 atoms): 29 to 38 s each on one H100.", "single points in PBEsol, RPBE, optB86b-vdW, in our DFT code, 2 runs (128 to 129 atoms): 11 to 33 s each on one H100.", "a search for forms and paths with the learned potential PET-OMat-S 1.0, which only proposes structures, 2 runs (129 atoms): 1,186 to 3,689 s each on 8 vCPUs (AMD EPYC).", "a stretch of the search for the lowest path, which is many r²SCAN relaxations and elastic bands, in our DFT code (129 atoms): 579 s on one H100."]}